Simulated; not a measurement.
{"material": "P6₃/mmc Na₃P(0001) on Pnma SrCO₃(100)", "family": "junctions of semiconductors and insulators", "design": {"substrate": "SrCO3", "film": "Na3P", "fit": 1}, "method": "One abrupt interface between two stoichiometric slabs in vacuum, at 0 K, with the film strained to the substrate. Indices are on the axes of each space group's standard setting. Each crystal was relaxed beforehand in r²SCAN+rVV10 in VASP. The learned potential PET-MAD ranked its faces and endings, and with D3 chose the arrangement, and but for magnetic metals and some other magnets set the film's thinning and inner displacements and each slab's far face, which DFT holds as they are. r²SCAN+rVV10 in our DFT code (PAW, 480 eV, dipole correction) relaxed up to 6 Å on each side of the interface, and the same atoms of each slab alone, for up to three pairs of endings. The values are those of the pair with the highest work of separation less the cost of its two cuts, which is the potential's less what the bare slabs gain in DFT. Band edges are those of the unstrained bulk crystals in HSE06, plus any spin–orbit shift from r²SCAN in VASP, lined up by the atoms' potentials in each slab's middle, and followed to the interface along any field there.", "check_against_measurements": {"summary": "The valence offsets were compared with published measurements on 103 pairs, whatever face was measured, and the conduction offsets on 40, many of them derived from measured gaps. They were 0.91 and 0.93 eV off (root mean square). Half of the valence offsets were within 0.38 eV, but 19 missed by over 1 eV, and the worst by 3.9 eV. Sorted afterwards, those with a face that is said to be made neutral by a partly filled plane, or with a warning of a field, did no better than predicting no change, and those with a gap of over 6 eV were about 1.2 eV off. The work and the dipole are unchecked. About a fifth of the library was added after this comparison: most of its magnets, ordered alloys and semimetals, every crystal of over 24 atoms, and those with Pr, Nd or a noble gas.", "properties": {"valence offset": {"bar": "missed, with a mean error in a change of 0.92 eV, against a bar of 0.35 and 1.76 for predicting no change", "least_change_taken_as_resolved": "0.95 eV"}, "conduction offset": {"bar": "missed, with a mean error in a change of 0.70 eV, against a bar of 0.35 and 1.42 for predicting no change", "least_change_taken_as_resolved": "0.95 eV"}}}, "warnings": ["Nothing tests how far the two crystals would react in time, or whether this interface could be grown. Other faces, endings or oxygen contents can give very different values."], "substrate": {"formula": "SrCO3", "space_group": "Pnma", "lattice_lengths_A": [5.914, 5.107, 8.407], "face": "(100)", "cells_in_the_ending": 1, "outer_planes_before_relaxing": "CO₃, Sr₂ at 1.0 Å, CO₃ at 1.9 Å, CO₃ at 3.0 Å", "on_the_relaxed_bare_face": "each element's outermost atom lies at a depth of 0.0 Å for C, 0.0 Å for O and 0.8 Å for Sr", "hse06_gap_eV": 6.4, "r2scan_rvv10_gap_without_spin_orbit_coupling_eV": 5.05, "spin_orbit_coupling_included": true, "bare_ionisation_energy_eV": 7.28, "bare_electron_affinity_eV": 0.88}, "film": {"formula": "Na3P", "space_group": "P6_3/mmc", "lattice_lengths_A": [4.899, 4.899, 8.735], "face": "(0001)", "cells_in_the_ending": 1, "outer_planes_before_relaxing": "Na, NaP at 1.5 Å, Na at 2.9 Å", "on_the_relaxed_bare_face": "each element's outermost atom lies at a depth of 0.0 Å for Na and 1.4 Å for P", "note": "The lattice lengths are the unstrained crystal's, and the bare levels the strained film's.", "hse06_gap_eV": 1.16, "r2scan_rvv10_gap_without_spin_orbit_coupling_eV": 1.0, "spin_orbit_coupling_included": false, "bare_ionisation_energy_eV": 3.06, "bare_electron_affinity_eV": 1.9}, "fit": "2 cells of Na₃P(0001) on 1 of SrCO₃(100), with [11-20] along [010], in 42.9 Å² and 118 atoms; the film is strained by +4.2% and −0.9% in the plane and −0.1% along its normal", "values": {"valence_offset_eV": 3.36, "conduction_offset_eV": -1.88, "work_of_separation_J_per_m2": 0.81, "shortest_distance_across_A": 2.21, "interface_dipole_eV": -0.86, "alignment": "straddling (type I), with the lower conduction edge in Na₃P and the higher valence edge in Na₃P"}, "standard_errors": {}, "definitions": {"valence_offset_eV": "The film's valence edge less the substrate's.", "conduction_offset_eV": "The film's conduction edge less the substrate's.", "work_of_separation_J_per_m2": "The energy to part the interface into two relaxed slabs, with the film still strained.", "shortest_distance_across_A": "The shortest distance between an atom of the substrate and one of the film.", "interface_dipole_eV": "How far joining raises the film's levels against the substrate's, from where a common vacuum level puts them."}, "search": ["the learned potential PET-MAD, with D3's dispersion, relaxed 32 placings, and has a work of separation of 0.97 J/m² for this one", "SrCO₃ ends, before relaxing and in one cell of its face, in CO₃, Sr₂ at 1.0 Å, CO₃ at 1.9 Å, CO₃ at 3.0 Å", "Na₃P ends, before relaxing and in one cell of its face, in Na, NaP at 1.5 Å, Na at 2.9 Å"], "other_endings": [], "bonding": "shortest distance across 2.21 Å (Na–O, the film's atom first); contacts within 1.17 times their covalent radii and 0.7 Å of both atoms' shortest: Na–O 7.0 per nm² at 2.21–2.24 Å, Na–C 2.3 per nm² at 2.78 Å, P–Sr 2.3 per nm² at 3.35 Å", "structure": {"cell_A": [[5.107, 0.0, 0.0], [0.0, 8.407, 0.0], [0.0, 0.0, 60.48]], "symbols": "C O O O Sr Sr O O O C C O O O Sr Sr O O O C C O O O Sr Sr O O O C C O O O Sr Sr O O O C C O O O Sr Sr O O O C C O O O Sr Sr O O O C C O O O Sr Sr O O O C Na Na P Na Na Na P Na Na Na P Na Na Na P Na Na Na P Na Na Na P Na Na Na P Na Na Na P Na Na Na P Na Na Na P Na Na Na P Na Na Na P Na", "substrate_atoms": 70, "positions_from_the_learned_potential_A": [[1.28, 2.13, 7.53], [0.17, 2.79, 7.57], [2.39, 2.79, 7.59], [1.28, 0.85, 7.53], [1.28, 4.83, 8.54], [3.83, 0.88, 8.37], [3.83, 5.0, 9.33], [4.94, 6.92, 9.24], [2.72, 6.92, 9.24], [3.83, 6.29, 9.29], [1.28, 2.18, 10.46], [0.16, 1.54, 10.44], [2.39, 1.54, 10.45], [1.28, 3.46, 10.56], [1.28, 7.73, 11.28], [3.83, 3.51, 11.43], [3.83, 7.68, 12.23], [4.94, 5.75, 12.3], [2.72, 5.75, 12.3], [3.83, 6.4, 12.29], [1.28, 2.03, 13.38], [0.16, 2.68, 13.38], [2.4, 2.68, 13.38], [1.28, 0.74, 13.44], [1.28, 4.91, 14.29], [3.83, 0.7, 14.37], [3.83, 4.94, 15.22], [4.95, 6.88, 15.28], [2.71, 6.88, 15.28], [3.83, 6.23, 15.28], [1.28, 2.18, 16.33], [0.16, 1.53, 16.33], [2.4, 1.53, 16.33], [1.28, 3.46, 16.39], [1.28, 7.7, 17.25], [3.83, 3.5, 17.33], [3.83, 7.67, 18.18], [4.95, 5.73, 18.24], [2.71, 5.73, 18.24], [3.83, 6.38, 18.24], [1.28, 2.03, 19.29], [0.16, 2.68, 19.29], [2.4, 2.68, 19.29], [1.28, 0.74, 19.35], [1.28, 4.91, 20.2], [3.83, 0.7, 20.28], [3.83, 4.94, 21.13], [4.95, 6.88, 21.19], [2.71, 6.88, 21.19], [3.83, 6.23, 21.2], [1.28, 2.18, 22.32], [0.16, 1.53, 22.32], [2.39, 1.53, 22.33], [1.28, 3.46, 22.39], [1.28, 7.71, 23.11], [3.83, 3.51, 23.22], [3.83, 7.67, 24.04], [4.94, 5.74, 24.06], [2.72, 5.73, 24.04], [3.83, 6.38, 24.07], [1.28, 2.02, 25.41], [0.16, 2.66, 25.37], [2.39, 2.66, 25.39], [1.27, 0.73, 25.52], [1.27, 4.94, 26.0], [3.83, 0.64, 26.12], [3.82, 4.94, 26.72], [4.93, 6.86, 26.87], [2.72, 6.86, 26.82], [3.82, 6.21, 26.81], [3.88, 0.76, 52.95], [1.32, 2.09, 51.47], [1.31, 7.66, 51.54], [3.87, 0.74, 50.02], [1.31, 7.74, 48.66], [1.31, 2.18, 47.17], [3.87, 0.81, 47.17], [1.31, 7.75, 45.69], [3.87, 0.76, 44.29], [1.32, 2.13, 42.81], [1.32, 7.7, 42.81], [3.87, 0.76, 41.33], [1.31, 7.76, 39.93], [1.31, 2.18, 38.44], [3.87, 0.81, 38.45], [1.31, 7.75, 36.97], [3.87, 0.76, 35.56], [1.32, 2.13, 34.09], [1.32, 7.7, 34.09], [3.89, 0.83, 32.48], [1.36, 7.65, 31.2], [1.28, 2.21, 29.83], [3.84, 0.91, 29.55], [1.3, 7.78, 28.24], [1.32, 4.97, 52.95], [3.87, 6.3, 51.47], [3.87, 3.46, 51.54], [1.31, 4.94, 50.02], [3.86, 3.54, 48.66], [3.87, 6.39, 47.17], [1.32, 5.02, 47.17], [3.87, 3.55, 45.69], [1.32, 4.96, 44.29], [3.87, 6.33, 42.81], [3.87, 3.5, 42.81], [1.32, 4.96, 41.33], [3.87, 3.55, 39.93], [3.87, 6.39, 38.44], [1.32, 5.02, 38.45], [3.87, 3.55, 36.97], [1.32, 4.96, 35.56], [3.87, 6.33, 34.09], [3.87, 3.5, 34.09], [1.31, 4.95, 32.64], [3.86, 3.74, 31.22], [3.89, 6.47, 29.53], [1.33, 5.01, 29.83], [3.8, 3.53, 28.37]], "relaxed_positions_A": [[1.28, 2.13, 7.53], [0.17, 2.79, 7.57], [2.39, 2.79, 7.59], [1.28, 0.85, 7.53], [1.28, 4.83, 8.54], [3.83, 0.88, 8.37], [3.83, 5.0, 9.33], [4.94, 6.92, 9.24], [2.72, 6.92, 9.24], [3.83, 6.29, 9.29], [1.28, 2.18, 10.46], [0.16, 1.54, 10.44], [2.39, 1.54, 10.45], [1.28, 3.46, 10.56], [1.28, 7.73, 11.28], [3.83, 3.51, 11.43], [3.83, 7.68, 12.23], [4.94, 5.75, 12.3], [2.72, 5.75, 12.3], [3.83, 6.4, 12.29], [1.28, 2.03, 13.38], [0.16, 2.68, 13.38], [2.4, 2.68, 13.38], [1.28, 0.74, 13.44], [1.28, 4.91, 14.29], [3.83, 0.7, 14.37], [3.83, 4.94, 15.22], [4.95, 6.88, 15.28], [2.71, 6.88, 15.28], [3.83, 6.23, 15.28], [1.28, 2.18, 16.33], [0.16, 1.53, 16.33], [2.4, 1.53, 16.33], [1.28, 3.46, 16.39], [1.28, 7.7, 17.25], [3.83, 3.5, 17.33], [3.83, 7.67, 18.18], [4.95, 5.73, 18.24], [2.71, 5.73, 18.24], [3.83, 6.38, 18.24], [1.28, 2.03, 19.29], [0.16, 2.68, 19.29], [2.4, 2.68, 19.29], [1.28, 0.74, 19.35], [1.28, 4.91, 20.2], [3.83, 0.7, 20.28], [3.83, 4.94, 21.13], [4.95, 6.88, 21.19], [2.71, 6.88, 21.19], [3.83, 6.23, 21.2], [1.28, 2.18, 22.28], [0.16, 1.53, 22.28], [2.39, 1.53, 22.28], [1.28, 3.46, 22.34], [1.28, 7.71, 23.16], [3.83, 3.51, 23.26], [3.83, 7.67, 24.03], [4.95, 5.73, 24.05], [2.72, 5.73, 24.04], [3.83, 6.38, 24.06], [1.28, 2.02, 25.32], [0.16, 2.66, 25.3], [2.39, 2.67, 25.3], [1.28, 0.74, 25.41], [1.28, 4.93, 26.1], [3.83, 0.66, 26.18], [3.83, 4.95, 26.72], [4.94, 6.87, 26.82], [2.72, 6.88, 26.79], [3.83, 6.23, 26.79], [3.87, 0.75, 52.94], [1.31, 2.08, 51.46], [1.31, 7.65, 51.53], [3.86, 0.73, 50.01], [1.3, 7.73, 48.64], [1.31, 2.17, 47.16], [3.87, 0.8, 47.16], [1.31, 7.74, 45.68], [3.87, 0.75, 44.28], [1.32, 2.12, 42.8], [1.31, 7.69, 42.8], [3.87, 0.75, 41.32], [1.31, 7.74, 39.92], [1.31, 2.17, 38.43], [3.87, 0.8, 38.44], [1.31, 7.74, 36.96], [3.87, 0.75, 35.55], [1.32, 2.12, 34.08], [1.31, 7.69, 34.08], [3.88, 0.81, 32.49], [1.35, 7.64, 31.22], [1.28, 2.19, 29.81], [3.83, 0.88, 29.52], [1.29, 7.74, 28.28], [1.32, 4.95, 52.94], [3.87, 6.29, 51.46], [3.86, 3.45, 51.53], [1.31, 4.93, 50.01], [3.86, 3.53, 48.64], [3.86, 6.38, 47.16], [1.31, 5.0, 47.16], [3.86, 3.54, 45.68], [1.31, 4.95, 44.28], [3.87, 6.32, 42.8], [3.87, 3.49, 42.8], [1.31, 4.95, 41.32], [3.86, 3.54, 39.92], [3.86, 6.38, 38.43], [1.31, 5.0, 38.44], [3.86, 3.54, 36.96], [1.31, 4.95, 35.55], [3.87, 6.32, 34.08], [3.87, 3.49, 34.08], [1.3, 4.92, 32.62], [3.85, 3.71, 31.24], [3.87, 6.45, 29.56], [1.31, 4.99, 29.76], [3.81, 3.56, 28.44]], "largest_force_eV_per_A": 0.061}, "run_times": ["structure search with the learned potential PET-MAD and D3 (118 atoms): 348 s on 16 vCPUs (AMD EPYC).", "r²SCAN+rVV10 potentials and edges of a bulk crystal in our DFT code, 2 runs (8 to 20 atoms): 7 to 24 s each on 16 vCPUs (AMD EPYC, Intel Xeon).", "HSE06 band edges of a bulk crystal in our DFT code, 2 runs (8 to 20 atoms): 6 to 9 s each on 16 vCPUs (AMD EPYC).", "r²SCAN+rVV10 relaxation of a slab in our DFT code, 3 runs (48 to 118 atoms): 52 to 409 s each on 16 vCPUs (Intel Xeon).", "r²SCAN+rVV10 single point of a slab in our DFT code, 3 runs (48 to 118 atoms): 56 to 411 s each on 16 vCPUs (Intel Xeon)."]}